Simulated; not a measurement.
{"formula": "MgPdCm2O6", "space_group": "P2_1/c", "property": "altermagnetism and spin splitting", "method": {"name": "r²SCAN", "program": "dft", "known_error": "Its classing of a given order agreed with a second analysis for all 137 antiferromagnets in our tests, so it is as sure as the calculated order and structure."}, "notes": ["The values leave out spin–orbit coupling.", "The remaining notes are on the crystal's structure and ground state.", "Nearly all the compounds of Cm from which the hull is built are copies of like elements' compounds, so a missing competing phase is likelier than usual.", "The gap in r²SCAN is typically 20 to 30% too narrow, by our tests.", "With spin–orbit coupling a gap in r²SCAN is usually too narrow, so it needn't be nearer the real one than the gap without.", "r²SCAN can choose the wrong magnetic order, or give one to a crystal that really has none."], "values": {"is_altermagnet": false, "largest_spin_moment_within_a_sphere_μB": 6.37, "best_other_order_less_best_altermagnet_meV_per_magnetic_atom": -4.1}, "structure": {"cell": {"a": 5.43, "b": 5.673, "c": 9.475, "beta": 124.82}, "sites": [["Mg", "2a", 0, 0, 0], ["Pd", "2d", 0.5, 0, 0.5], ["Cm", "4e", 0.2654, 0.0614, 0.7494], ["O", "4e", 0.1537, 0.0306, 0.253], ["O", "4e", 0.2527, 0.6988, 0.0507], ["O", "4e", 0.3583, 0.2055, 0.0526]], "relaxed_in": "r²SCAN", "starting_structure": "a guess, made by putting other elements into another crystal's structure, with its cell estimated from like compounds, by learned potentials and a fit to DFT's volumes"}, "ground_state": {"method": "r²SCAN", "program": "dft", "energy_above_hull_meV_per_atom": 0, "magnetic_order": "antiferromagnetic"}, "notes_on_the_results": {"notes": ["In the calculated order, spins are opposed in all of the Cm–Cm pairs at 3.81 Å and in all at 3.95 Å. The real crystal's pattern can be another.", "It isn't an altermagnet, since an inversion takes one spin's atoms to the other's, which makes the two spins' bands the same at every k-point. Of the orders that were searched, the best altermagnet lies 4.1 meV per Cm higher. That compares the best order of each sort on the structure and k-points of the search's rougher runs, and so leaves out what each gains by relaxing."]}}